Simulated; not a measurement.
{"formula": "KAtO3", "space_group": "R3m", "property": "orbital make-up of the electronic states", "method": {"name": "r²SCAN, with Löwdin's projections of the states", "program": "our DFT code", "known_error": "In our tests on 61 crystals, our DFT code and VASP agreed within 0.05 eV on a centre and 1 point on a share nine times in ten, but another choice of orbitals often changes a share by 10 to 60% of itself, and typically moves a centre by 0.1 eV, or by 0.3 for an early metal's d and 0.7 for a metal's p."}, "notes": ["Our DFT code projects the states on free atoms' orbitals, made orthogonal by Löwdin's method, and our own script averages over energy, so counts and shares are approximate.", "A shell's centre is the mean energy of the middle 80% of its filled states, over all its element's atoms, and its marks are the means around their 10% and 90% points. Its count includes its share of the bonds, so a formally empty shell has one too.", "What a shell has below the lowest energy that is counted, as in the 2s bands of N, O and F, is left out, so its count can be short.", "Energies are from the valence-band top, and states are counted down to −12 eV, or −17 for K 3p. A shell may have gaps between its marks, so its centre is a mean and needn't be a level. Weight in a distant band can pull a mark far out, and the centre too.", "The shares of the highest filled and the lowest empty state are means over any states that are degenerate with them. Those within 0.3 eV can differ, since a flatter band nearby can outweigh that state.", "The rest of the states lies in shells that aren't named, such as most elements' outer s, or in no orbital, as between the atoms. Most metals' empty p shells aren't projected on, so their neighbours' counts and shares take in part of that weight.", "These states are calculated without spin–orbit coupling, which would split At 6p, and could mix or swap the make-up of the band edges.", "The remaining notes are on the crystal's structure and ground state.", "Nearly all the compounds of At from which the hull is built are copies of like elements' compounds, so a missing competing phase is likelier than usual.", "Spin–orbit coupling, left out unless a result names it, is strong in At. In our r²SCAN tests it raised four astatides' formation energies by 0.2 eV per At atom, lowered KAtF₄'s by as much, and narrowed the astatides' gaps by up to 0.9 eV.", "The gap in r²SCAN is typically 20 to 30% too narrow, by our tests.", "With spin–orbit coupling a gap in r²SCAN is usually too narrow, so it needn't be nearer the real one than the gap without."], "structure": {"cell": {"a": 6.185, "c": 7.608}, "sites": [["K", "3a", 0, 0, 0], ["At", "3a", 0, 0, 0.4951], ["O", "9b", 0.1563, 0.8437, 0.3591]], "relaxed_in": "r²SCAN", "starting_structure": "a guess, made by putting other elements into another crystal's structure, with its cell estimated from like compounds, by learned potentials and a fit to DFT's volumes"}, "values": {"filled_shells": {"K 3p": {"electrons_per_atom": 6.0, "centre_eV": -12.6, "lower_mark_eV": -12.6, "upper_mark_eV": -12.6}, "At 6p": {"electrons_per_atom": 1.9, "centre_eV": -5.6, "lower_mark_eV": -7.2, "upper_mark_eV": -2.6}, "O 2p": {"electrons_per_atom": 5.0, "centre_eV": -2.66, "lower_mark_eV": -5.8, "upper_mark_eV": -1.5}}, "shares_within_0.3_eV_of_the_valence_band_top_percent": {"O 2p": 54, "At 6p": 28, "the rest": 18}, "shares_within_0.3_eV_of_the_conduction_band_bottom_percent": {"At 6p": 67, "O 2p": 17, "the rest": 16}, "shares_of_the_highest_filled_state_percent": {"O 2p": 46, "At 6p": 36, "the rest": 18}, "shares_of_the_lowest_empty_state_percent": {"At 6p": 69, "O 2p": 15, "the rest": 16}}, "ground_state": {"method": "r²SCAN", "program": "our DFT code", "energy_above_hull_meV_per_atom": 0, "magnetic_order": "none"}, "notes_on_the_results": {"notes": ["The highest energy at which K 3p holds most of the states is −12.49 eV, with no empty range between that and the next filled states."]}, "run_times": {"this_property": ["Our DFT code, r²SCAN single point with density of states (5 atoms, 6×6×6 k-mesh, 13×13×13 k-mesh for the density of states): 36 s on 4 vCPUs (Intel Xeon)."]}}